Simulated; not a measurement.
{"material": "Pnnm OsP₂(101) on Fm-3m KF(100)", "family": "junctions of semiconductors and insulators", "design": {"substrate": "KF", "film": "OsP2", "fit": 1}, "method": "One abrupt interface between two stoichiometric slabs in vacuum, at 0 K, with the film strained to the substrate. Indices are on the axes of each space group's standard setting. Each crystal was relaxed beforehand in r²SCAN+rVV10 in VASP. The learned potential PET-MAD ranked its faces and endings, and with D3 chose the arrangement, and but for magnetic metals and some other magnets set the film's thinning and inner displacements and each slab's far face, which DFT holds as they are. r²SCAN+rVV10 in our DFT code (PAW, 480 eV, dipole correction) relaxed up to 6 Å on each side of the interface, and the same atoms of each slab alone, for up to three pairs of endings. The values are those of the pair with the highest work of separation less the cost of its two cuts, which is the potential's less what the bare slabs gain in DFT. Band edges are those of the unstrained bulk crystals in HSE06, plus any spin–orbit shift from r²SCAN in VASP, lined up by the atoms' potentials in each slab's middle, and followed to the interface along any field there.", "check_against_measurements": {"summary": "The valence offsets were compared with published measurements on 103 pairs, whatever face was measured, and the conduction offsets on 40, many of them derived from measured gaps. They were 0.91 and 0.93 eV off (root mean square). Half of the valence offsets were within 0.38 eV, but 19 missed by over 1 eV, and the worst by 3.9 eV. Sorted afterwards, those with a face that is said to be made neutral by a partly filled plane, or with a warning of a field, did no better than predicting no change, and those with a gap of over 6 eV were about 1.2 eV off. The work and the dipole are unchecked. About a fifth of the library was added after this comparison: most of its magnets, ordered alloys and semimetals, every crystal of over 24 atoms, and those with Pr, Nd or a noble gas.", "properties": {"valence offset": {"bar": "missed, with a mean error in a change of 0.92 eV, against a bar of 0.35 and 1.76 for predicting no change", "least_change_taken_as_resolved": "0.95 eV"}, "conduction offset": {"bar": "missed, with a mean error in a change of 0.70 eV, against a bar of 0.35 and 1.42 for predicting no change", "least_change_taken_as_resolved": "0.95 eV"}}}, "known_limit": "Our DFT code often warns that a k-mesh, which is shifted off Γ, lacks the crystal's symmetry. For 107 bulk crystals with that warning, the HSE06 gaps were within 0.1 eV of VASP's. Its effect on the slabs is untested.", "warnings": ["Nothing tests how far the two crystals would react in time, or whether this interface could be grown. Other faces, endings or oxygen contents can give very different values."], "caution": "Some of these results are doubtful; see the notes after them.", "substrate": {"formula": "KF", "space_group": "Fm-3m", "lattice_lengths_A": [5.277, 5.277, 5.277], "face": "(100)", "cells_in_the_ending": 1, "outer_planes_before_relaxing": "KF, KF at 2.6 Å", "on_the_relaxed_bare_face": "each element's outermost atom lies at a depth of 0.0 Å for K and 0.0 Å for F", "hse06_gap_eV": 8.4, "r2scan_rvv10_gap_without_spin_orbit_coupling_eV": 6.93, "spin_orbit_coupling_included": false, "bare_ionisation_energy_eV": 7.68, "bare_electron_affinity_eV": -0.72}, "film": {"formula": "OsP2", "space_group": "Pnnm", "lattice_lengths_A": [5.088, 5.895, 2.931], "face": "(101)", "cells_in_the_ending": 1, "outer_planes_before_relaxing": "P₂, Os₂ at 0.4 Å, P₂ at 0.8 Å, P₂ at 2.5 Å", "on_the_relaxed_bare_face": "each element's outermost atom lies at a depth of 0.0 Å for P and 0.4 Å for Os", "note": "The lattice lengths are the unstrained crystal's, and the bare levels the strained film's.", "hse06_gap_eV": 1.38, "r2scan_rvv10_gap_without_spin_orbit_coupling_eV": 0.92, "spin_orbit_coupling_included": true, "bare_ionisation_energy_eV": 5.62, "bare_electron_affinity_eV": 4.25}, "fit": "2 cells of OsP₂(101) on 5 of KF(100), with [1-1-1] along [01-3], in 69.6 Å² and 178 atoms; the film is strained by +0.5% and +0.1% in the plane and +0.2% along its normal", "values": {"valence_offset_eV": 3.86, "conduction_offset_eV": -3.16, "work_of_separation_J_per_m2": 0.4, "shortest_distance_across_A": 2.16, "interface_dipole_eV": 1.81, "alignment": "straddling (type I), with the lower conduction edge in OsP₂ and the higher valence edge in OsP₂"}, "standard_errors": {}, "definitions": {"valence_offset_eV": "The film's valence edge less the substrate's.", "conduction_offset_eV": "The film's conduction edge less the substrate's.", "work_of_separation_J_per_m2": "The energy to part the interface into two relaxed slabs, with the film still strained.", "shortest_distance_across_A": "The shortest distance between an atom of the substrate and one of the film.", "interface_dipole_eV": "How far joining raises the film's levels against the substrate's, from where a common vacuum level puts them."}, "search": ["the learned potential PET-MAD, with D3's dispersion, relaxed 32 placings, and has a work of separation of 0.42 J/m² for this one", "KF ends, before relaxing and in one cell of its face, in KF, KF at 2.6 Å", "OsP₂ ends, before relaxing and in one cell of its face, in P₂, Os₂ at 0.4 Å, P₂ at 0.8 Å, P₂ at 2.5 Å"], "other_endings": [], "bonding": "shortest distance across 2.16 Å (Os–F, the film's atom first); contacts within 1.17 times their covalent radii and 0.7 Å of both atoms' shortest: Os–F 1.4 per nm² at 2.16 Å, P–K 7.2 per nm² at 3.25–3.62 Å, Os–K 7.2 per nm² at 3.45–3.93 Å", "structure": {"cell_A": [[3.731, 7.462, 0.0], [-7.462, 3.731, 0.0], [0.0, 0.0, 53.76]], "symbols": "K F K F K F K F K F K F K F K F K F K F K F K F K F K F K F K F K F K F K F K F K F K F K F K F K F K F K F K F K F K F K F K F K F K F K F P P Os Os P P P P Os Os P P P P Os Os P P P P Os Os P P P P Os Os P P P P Os Os P P P P Os Os P P P P Os Os P P P P Os Os P P P P Os Os P P P P Os Os P P P P Os Os P P P P Os Os P P P P Os Os P P P P Os Os P P P P Os Os P P P P Os Os P P P P Os Os P P", "substrate_atoms": 70, "positions_from_the_learned_potential_A": [[-3.73, 3.73, 7.03], [-1.87, 5.6, 7.05], [-1.86, 5.6, 9.67], [-3.73, 3.74, 9.66], [-3.73, 3.73, 12.32], [-1.87, 5.6, 12.32], [-1.87, 5.6, 14.96], [-3.73, 3.73, 14.96], [-3.73, 3.73, 17.59], [-1.87, 5.6, 17.59], [-1.88, 5.57, 20.22], [-3.78, 3.69, 20.29], [-3.69, 3.8, 22.96], [-1.87, 5.64, 22.79], [-3.73, 7.46, 7.03], [-1.87, 9.33, 7.05], [-1.86, 9.34, 9.67], [-3.73, 7.47, 9.66], [-3.73, 7.46, 12.32], [-1.87, 9.33, 12.32], [-1.87, 9.33, 14.96], [-3.73, 7.46, 14.96], [-3.73, 7.46, 17.59], [-1.87, 9.33, 17.59], [-1.88, 9.34, 20.19], [-3.7, 7.49, 20.26], [-3.77, 7.4, 22.9], [-1.94, 9.23, 23.96], [-3.73, 11.19, 7.03], [-5.6, 5.6, 7.05], [-5.59, 5.6, 9.67], [-7.46, 3.74, 9.66], [0.0, 0.0, 12.32], [-5.6, 5.6, 12.32], [-5.6, 5.6, 14.96], [0.0, 0.0, 14.96], [0.0, 0.0, 17.59], [-5.6, 5.6, 17.59], [-5.61, 5.6, 20.24], [-3.71, 11.16, 20.3], [3.63, 7.5, 23.04], [-5.64, 5.52, 22.8], [0.0, 3.73, 7.03], [1.87, 5.6, 7.05], [1.87, 5.6, 9.67], [0.0, 3.74, 9.66], [-0.0, 3.73, 12.32], [1.87, 5.6, 12.32], [1.87, 5.6, 14.96], [-0.0, 3.73, 14.96], [-0.0, 3.73, 17.59], [1.87, 5.6, 17.59], [1.84, 5.6, 20.22], [-0.01, 3.73, 20.23], [-0.01, 3.73, 22.9], [1.9, 5.59, 22.77], [0.0, 7.46, 7.03], [-1.87, 1.86, 7.05], [-1.86, 1.87, 9.67], [0.0, 7.47, 9.66], [-0.0, 7.46, 12.32], [-1.87, 1.87, 12.32], [-1.87, 1.87, 14.96], [-0.0, 7.46, 14.96], [-0.0, 7.46, 17.59], [-1.87, 1.87, 17.59], [-1.85, 1.85, 20.23], [-0.05, 7.5, 20.27], [0.02, 7.43, 22.92], [-1.95, 1.9, 22.79], [-3.93, 9.39, 46.73], [0.2, 1.43, 46.73], [0.18, 3.7, 46.33], [2.19, 7.48, 46.33], [-3.03, 1.86, 46.23], [0.27, 6.07, 46.22], [3.04, 7.06, 44.3], [-0.24, 2.86, 44.3], [-0.23, 5.21, 43.89], [-2.12, 1.48, 43.89], [2.08, 5.21, 43.49], [-0.23, 7.55, 43.49], [-1.16, 1.01, 41.79], [-2.57, 9.85, 41.8], [-0.71, 6.6, 41.38], [-4.44, 8.47, 41.38], [1.62, 6.61, 40.97], [-0.71, 8.96, 40.96], [-1.63, 2.4, 39.24], [-6.76, 3.78, 39.25], [-1.17, 8.0, 38.84], [2.56, 6.13, 38.84], [1.16, 8.01, 38.42], [0.69, 4.75, 38.42], [-3.96, 9.39, 36.7], [0.23, 1.44, 36.71], [0.23, 3.8, 36.29], [2.1, 7.53, 36.29], [-3.04, 1.94, 35.88], [0.23, 6.15, 35.87], [3.04, 7.06, 34.15], [-0.23, 2.84, 34.16], [-0.23, 5.19, 33.75], [-2.1, 1.46, 33.75], [2.09, 5.2, 33.33], [-0.24, 7.54, 33.33], [-1.16, 0.99, 31.61], [-2.56, 9.83, 31.62], [-0.7, 6.59, 31.2], [-4.43, 8.45, 31.2], [1.63, 6.59, 30.79], [-0.7, 8.94, 30.78], [-1.61, 2.39, 29.09], [-6.76, 3.77, 29.08], [-1.17, 7.99, 28.66], [2.58, 6.11, 28.7], [1.18, 7.99, 28.29], [0.7, 4.73, 28.31], [-3.98, 9.45, 26.4], [0.19, 1.52, 26.37], [-1.59, 9.45, 26.11], [2.02, 7.56, 26.25], [-3.04, 1.92, 25.88], [0.28, 6.13, 25.91], [-2.07, 3.79, 46.73], [-1.66, 7.03, 46.73], [-1.68, 9.3, 46.33], [-3.41, 5.61, 46.33], [-4.89, 7.46, 46.23], [-5.33, 4.2, 46.22], [-2.56, 5.2, 44.3], [-2.11, 8.45, 44.3], [-5.83, 3.35, 43.89], [-3.98, 7.08, 43.89], [-3.52, 3.34, 43.49], [-5.83, 5.68, 43.49], [-3.03, 6.6, 41.79], [-0.7, 4.25, 41.8], [-6.3, 4.74, 41.38], [-2.57, 2.87, 41.38], [-3.98, 4.75, 40.97], [1.16, 3.36, 40.96], [-3.49, 8.0, 39.24], [-1.17, 5.65, 39.25], [0.7, 2.4, 38.84], [-3.04, 4.27, 38.84], [-4.44, 6.14, 38.42], [-4.9, 2.89, 38.42], [-2.09, 3.8, 36.7], [-1.63, 7.04, 36.71], [-1.64, 9.39, 36.29], [-3.5, 5.66, 36.29], [-4.91, 7.54, 35.88], [-5.37, 4.28, 35.87], [-2.56, 5.19, 34.15], [-2.1, 8.44, 34.16], [-5.83, 3.33, 33.75], [-3.96, 7.06, 33.75], [-3.51, 3.33, 33.33], [-5.83, 5.68, 33.33], [-3.02, 6.59, 31.61], [-0.7, 4.23, 31.62], [-6.3, 4.72, 31.2], [-2.56, 2.86, 31.2], [-3.97, 4.73, 30.79], [1.16, 3.34, 30.78], [-3.48, 7.98, 29.09], [-1.18, 5.64, 29.09], [0.7, 2.38, 28.71], [-3.02, 4.24, 28.69], [-4.43, 6.12, 28.3], [-4.9, 2.86, 28.23], [-2.1, 3.86, 26.35], [-1.66, 7.09, 26.36], [0.28, 3.87, 26.27], [-3.58, 5.7, 26.25], [-4.95, 7.52, 25.93], [-5.33, 4.32, 25.92]], "relaxed_positions_A": [[-3.73, 3.73, 7.03], [-1.87, 5.6, 7.05], [-1.86, 5.6, 9.67], [-3.73, 3.74, 9.66], [-3.73, 3.73, 12.32], [-1.87, 5.6, 12.32], [-1.87, 5.6, 14.96], [-3.73, 3.73, 14.96], [-3.73, 3.73, 17.59], [-1.87, 5.6, 17.59], [-1.88, 5.57, 20.21], [-3.77, 3.69, 20.28], [-3.66, 3.81, 22.99], [-1.86, 5.65, 22.74], [-3.73, 7.46, 7.03], [-1.87, 9.33, 7.05], [-1.86, 9.34, 9.67], [-3.73, 7.47, 9.66], [-3.73, 7.46, 12.32], [-1.87, 9.33, 12.32], [-1.87, 9.33, 14.96], [-3.73, 7.46, 14.96], [-3.73, 7.46, 17.59], [-1.87, 9.33, 17.59], [-1.88, 9.34, 20.18], [-3.7, 7.49, 20.24], [-3.77, 7.41, 22.88], [-1.95, 9.25, 24.0], [-3.73, 11.19, 7.03], [-5.6, 5.6, 7.05], [-5.59, 5.6, 9.67], [-7.46, 3.74, 9.66], [0.0, 0.0, 12.32], [-5.6, 5.6, 12.32], [-5.6, 5.6, 14.96], [0.0, 0.0, 14.96], [0.0, 0.0, 17.59], [-5.6, 5.6, 17.59], [-5.6, 5.6, 20.23], [-3.7, 11.16, 20.29], [3.64, 7.51, 23.05], [-5.63, 5.51, 22.78], [0.0, 3.73, 7.03], [1.87, 5.6, 7.05], [1.87, 5.6, 9.67], [0.0, 3.74, 9.66], [0.0, 3.73, 12.32], [1.87, 5.6, 12.32], [1.87, 5.6, 14.96], [0.0, 3.73, 14.96], [0.0, 3.73, 17.59], [1.87, 5.6, 17.59], [1.84, 5.61, 20.21], [0.0, 3.73, 20.21], [0.0, 3.74, 22.87], [1.9, 5.6, 22.72], [0.0, 7.46, 7.03], [-1.87, 1.86, 7.05], [-1.86, 1.87, 9.67], [0.0, 7.47, 9.66], [0.0, 7.46, 12.32], [-1.87, 1.87, 12.32], [-1.87, 1.87, 14.96], [0.0, 7.46, 14.96], [0.0, 7.46, 17.59], [-1.87, 1.87, 17.59], [-1.85, 1.85, 20.22], [-0.05, 7.5, 20.25], [0.02, 7.44, 22.91], [-1.92, 1.9, 22.75], [-3.93, 9.37, 46.79], [0.21, 1.41, 46.79], [0.19, 3.68, 46.39], [2.19, 7.46, 46.39], [-3.03, 1.84, 46.29], [0.27, 6.05, 46.29], [3.04, 7.04, 44.36], [-0.24, 2.84, 44.36], [-0.23, 5.19, 43.95], [-2.11, 1.46, 43.95], [2.08, 5.19, 43.55], [-0.23, 7.53, 43.55], [-1.16, 0.99, 41.85], [-2.57, 9.83, 41.86], [-0.7, 6.58, 41.44], [-4.43, 8.45, 41.44], [1.62, 6.59, 41.03], [-0.71, 8.94, 41.02], [-1.63, 2.38, 39.3], [-6.76, 3.76, 39.32], [-1.17, 7.98, 38.9], [2.56, 6.11, 38.9], [1.16, 7.99, 38.48], [0.69, 4.73, 38.48], [-3.96, 9.37, 36.76], [0.24, 1.42, 36.77], [0.23, 3.78, 36.35], [2.1, 7.51, 36.35], [-3.04, 1.92, 35.94], [0.23, 6.13, 35.93], [3.04, 7.04, 34.21], [-0.23, 2.82, 34.22], [-0.23, 5.17, 33.81], [-2.1, 1.44, 33.81], [2.09, 5.18, 33.39], [-0.24, 7.52, 33.39], [-1.16, 0.97, 31.67], [-2.56, 9.81, 31.68], [-0.7, 6.57, 31.26], [-4.43, 8.43, 31.26], [1.63, 6.57, 30.85], [-0.7, 8.92, 30.84], [-1.62, 2.37, 29.14], [-6.75, 3.75, 29.12], [-1.17, 7.97, 28.69], [2.6, 6.09, 28.73], [1.15, 7.98, 28.34], [0.72, 4.72, 28.35], [-3.97, 9.47, 26.44], [0.16, 1.54, 26.46], [-1.6, 9.45, 26.12], [2.01, 7.57, 26.29], [-3.03, 1.93, 25.88], [0.27, 6.14, 25.89], [-2.06, 3.77, 46.79], [-1.66, 7.01, 46.79], [-1.68, 9.28, 46.39], [-3.41, 5.59, 46.39], [-4.89, 7.44, 46.29], [-5.33, 4.18, 46.29], [-2.56, 5.17, 44.36], [-2.1, 8.43, 44.36], [-5.83, 3.33, 43.95], [-3.98, 7.05, 43.95], [-3.51, 3.32, 43.55], [-5.83, 5.66, 43.55], [-3.03, 6.58, 41.85], [-0.7, 4.23, 41.86], [-6.3, 4.72, 41.44], [-2.57, 2.85, 41.44], [-3.97, 4.73, 41.03], [1.16, 3.34, 41.02], [-3.49, 7.98, 39.3], [-1.17, 5.63, 39.32], [0.7, 2.38, 38.9], [-3.03, 4.25, 38.9], [-4.44, 6.12, 38.48], [-4.9, 2.87, 38.48], [-2.09, 3.78, 36.76], [-1.63, 7.02, 36.77], [-1.63, 9.37, 36.35], [-3.5, 5.64, 36.35], [-4.9, 7.52, 35.94], [-5.37, 4.26, 35.93], [-2.56, 5.17, 34.21], [-2.1, 8.42, 34.22], [-5.83, 3.31, 33.81], [-3.96, 7.04, 33.81], [-3.5, 3.31, 33.39], [-5.83, 5.66, 33.39], [-3.02, 6.57, 31.67], [-0.69, 4.21, 31.68], [-6.29, 4.7, 31.26], [-2.56, 2.83, 31.26], [-3.97, 4.71, 30.85], [1.17, 3.32, 30.84], [-3.48, 7.96, 29.12], [-1.18, 5.62, 29.14], [0.69, 2.36, 28.75], [-3.02, 4.22, 28.73], [-4.46, 6.1, 28.37], [-4.88, 2.86, 28.28], [-2.09, 3.89, 26.44], [-1.67, 7.1, 26.43], [0.27, 3.89, 26.3], [-3.6, 5.7, 26.3], [-4.93, 7.52, 25.91], [-5.33, 4.33, 25.97]], "largest_force_eV_per_A": 0.059}, "notes_on_the_results": {"warnings": ["Alone, the slab of OsP₂ has states deep in its gap, as a face that isn't fully reconstructed does. Its bare levels, the dipole and the work may therefore be far from a real surface's, and so may the line-up where the crystals hardly bond.", "The joined cell has next to no gap in r²SCAN, so the offsets depend on how the states there are filled."]}, "run_times": ["structure search with the learned potential PET-MAD and D3 (178 atoms): 344 s on 16 vCPUs (AMD EPYC).", "r²SCAN+rVV10 potentials and edges of a bulk crystal in our DFT code, 2 runs (2 to 6 atoms): 5 to 11 s each on 16 vCPUs (AMD EPYC).", "HSE06 band edges of a bulk crystal in our DFT code, 2 runs (2 to 6 atoms): 5 to 7 s each on 16 vCPUs (AMD EPYC).", "r²SCAN+rVV10 relaxation of a slab in our DFT code, 3 runs (70 to 178 atoms): 41 to 319 s each on 16 vCPUs (AMD EPYC).", "r²SCAN+rVV10 single point of a slab in our DFT code (178 atoms): 145 s on 60 vCPUs (AMD EPYC).", "r²SCAN+rVV10 single point of a slab in our DFT code, 2 runs (70 to 108 atoms): 61 to 124 s each on 16 vCPUs (AMD EPYC, Intel Xeon)."]}